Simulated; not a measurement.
{"film": "amorphous Ga–Zn oxide (Ga:Zn = 5:1)", "defect": "a doubly ionised oxygen vacancy", "series": "Oxygen vacancies in whole cells of amorphous In–Ga–Zn oxides, from film to film", "method": "Plane-wave PAW DFT in our DFT code, at the one k-point (¼, ¼, ¼) and at the film's own fixed lattice. r²SCAN found the structures, with the middle of a smooth cutoff at 330 eV in the searches and then at 540 eV. HSE06, DD-PBE0 and HISS are single points at those structures, at 510 eV. DD-PBE0 has 1/ε∞ = 0.309 of exact exchange, by the film's calculated ε∞, and HISS is a double range-separated hybrid. An even number of electrons was relaxed without spin, and then tested for a lower magnetic state in r²SCAN, but not in the hybrids. \"HSE06, relaxed\" has each structure converged again in HSE06. The search alone was at the k-point (½, ½, ½). A site is named by the metals about its O in the perfect film. A vacancy's site is the O's place that is left over when all O are matched to those by the least movement. The vacancy was relaxed at every O, and again with each near O halfway into it. Further starts came from a learned potential, which relaxed nine hard shakes at every O, and annealed the 16 lowest sites for 16 ps at up to 900 K. The neutral vacancy was relaxed at every O and about the lowest ionised forms, with metals drawn together, but had no anneal of its own, which may raise the level. A neutral form counts only if it keeps its electrons, though one that gives them to the conduction band may lie lower. A minimum or a hop wasn't kept if its atoms that move over 0.5 Å (16 or more, for a neutral form) form a chain across the cell, and so join their own images. A glass can relax for good when it's disturbed. So at low or limiting minima the defect was undone and the film relaxed, and any gain of over 0.05 eV was added back there, and at each minimum that is nearer to that film than to the first. That test can miss a gain, so a low site may still owe some of its depth to one. It can also find a gain that a form hadn't taken, which puts that form too high. A vacancy's O was put back in its own place and in other holes, 24 of them for the lowest sites. Hops between those minima were then tried in rounds, the likeliest to carry the flow first, by nudged elastic bands, and each saddle was converged and relaxed down both sides. It gets the lesser of their gains, and lies no lower than either. A converged elastic band also joins its own ends, at its top, and a low one that failed to was run longer, with twice the images. A band can step over a narrow saddle or a gain, or pass through a minimum or a hop that spans the cell, and so may join its ends too low. A minimum's chain across the cell was counted from the first film. But once the search had ended, up to two refused minima of charge +2 were tested further, if they lay over 0.05 eV under the lowest and had no chain as counted from a film that had relaxed for good. Each was kept if it stayed that low after more tests for a gain, and also after allowing for its change against plain vacancies in a cell four times as large. A gain that those tests found was also added back at any kept minimum that is nearer to its film than to every earlier one. The long-range barrier is the top of the lowest way that was found from a site to its own periodic image, over the cell's lowest site, without the zero-point energy. The diffusivity D is that of one defect in equilibrium on the whole periodic network, as the mean of three axes. The search aims at the lowest way in any direction, so D is often that of one channel, which repeats from cell to cell. Rates are from harmonic transition-state theory with quantum modes and no thermal expansion, times Skodje and Truhlar's tunnelling factor for a parabolic barrier. A prefactor is one saddle's rate divided by exp(−barrier/kT), so it includes the zero-point energy, which the barrier leaves out. Every method's rate has r²SCAN's prefactor, in which any other mode within 15 cm⁻¹ of zero counts as 15. The modes are the whole cell's, at the search's settings. A site's share of the time includes its vibrations' free energy, and a rate from the lowest site counts only for that site's share. Only the sites and saddles that matter most were converged at 540 eV, and have their own hybrids and modes. The rest keep the search's energies, moved as those moved on average, though a hybrid can reorder them by a few tenths of an eV. A linear fit of ours, of the hybrids' energies to interatomic distances, then picked any further minima of charge +2 that a hybrid might put under the lowest, and up to three of those were converged too. One was passed over if it lay in another relaxed film, or if its own or a neighbour's undoing showed a gain in r²SCAN, or by that fit one of over half its depth in a hybrid. No value is the fit's. It also picked saddles to converge, where their assumed heights made a hybrid's way across seem too low or too high. A step's free energy is never taken as lower than that of either end. Where unconverged minima more than halved D in that way, the weightiest were converged too. A missed hop would make D too low, and a missed deeper site too high. A real film also has rarer and deeper sites than one cell, and other defects that trap, so fewer defects should move more slowly there. A formation energy has the Fermi level at the same method's conduction edge, with the atoms at rest, counts O from ½O₂ and H from ½H₂, and has Kumagai and Oba's correction for a charge's images, as the mean over the cell's converged structures at that charge. The level is the Fermi level at which the lowest forms that were found at the two charges tie, wherever they lie in the cell. It's counted from that edge, so one in the gap is negative. D is the vacancy's, as the net flow of O that it carries, and not a tracer's. D at the edge is for the Fermi level at the conduction edge, if the ionised vacancy freely becomes the cell's lowest neutral one, which is assumed not to move. That one's hops would raise it, and a lower neutral form would lower it. It leaves out the charge +1, and the change in vibrations between those two. In, Ga and Zn count as bonded to O within 2.65, 2.35 and 2.5 Å, and to H within 2.45, 2.2 and 2.25. A bond to O is broken or made if it passes that by 0.15 Å on both sides.", "film's_making": "The film is modelled by 8 cubic, periodic and stoichiometric cells of 174 atoms, with no surface and no hydrogen of their own. A learned potential cooled each from a melt, at 10 K/ps from 1,900 to 700 K, at no pressure. r²SCAN relaxed the cells to zero pressure, though a cube keeps a shear stress of about 1 GPa, and aged them: it put a vacancy (neutral, and +2) or a proton at each O, or a hydride beside each metal atom, relaxed, undid that and relaxed again, and kept any form that was over 0.04 eV lower with no O–O or metal–metal bond. A wider search can still find lower ones. A sputtered or ALD film isn't made so, and its structure may differ.", "known_errors": "An ionised vacancy's change fills much of so small a cell, so one cell's figures are rough. In six cells of different compositions, r²SCAN's search went on with more starts at every O, about 65% more hops and a longer anneal at 1,000 K. That found a lower way across in three, by 0.10 to 0.32 eV, and moved the barrier by 0.13 eV (root mean square; 9%) and D at 300 °C by 0.9 of a decade. In 12 cells the lowest site and the two weightiest saddles were converged again in a cell eight times as large, in r²SCAN at the lower cutoff and with no new search. The heights of 19 saddles moved by 0.27 eV (root mean square; 19% of the mean barrier), and by up to 0.8, while 5 didn't converge. None of those cells was of lowered density. A minimum that is nearer to several relaxed films than to the first takes the greatest of their gains, which may be too much. At the search's own sites every method takes r²SCAN's gain, which the lowest has in about a third of the cells. Some of a site's depth in a hybrid may be a gain of the film's that r²SCAN lacks. The remaining tests were of single hops in such films. At the full cutoff and with opposite finite differences, 12 hops' r²SCAN prefactors moved by 0.08 of a decade (root mean square; 20%), but the harmonic approximation itself wasn't tested. At the same structures, 31 r²SCAN barriers differed in VASP by 0.05 eV (root mean square; 6%). Against the RPA at the same structures, 36 barriers of defects with H were on average 12% lower in r²SCAN, and 7 to 8% in HSE06 and DD-PBE0, while HISS's scattered by 12%. For 24 of bare vacancies, the root mean square difference was 5% in HSE06 and DD-PBE0, 10% in r²SCAN and 14% in HISS.", "lab_check": "We found no measured barrier or rate that is known to be this defect's, so these values are unchecked. Models of films' anneals and transistors' drift that were built on like calculations have missed their tests against measurements.", "cell": {"name": "cell 6", "atoms": "Ga60 Zn12 O102", "side_Å": 12.78, "film's_density_g/cm³": 5.2, "defects_per_cm³": "5e+20"}, "search": "826 relaxations and 630 tried hops gave 555 minima and 328 saddles that were kept. Of those, 4 sites and 8 tops were converged at 540 eV and kept, which in r²SCAN at 300 °C have 99% of the defect's time and 75% of the resistance. The main ones are given.", "lowest_sites": [{"site": "O 154 (Ga2Zn)", "film's_change": {"furthest_move": "Ga by 1.09 Å", "move_over_0.5_Å": "5 Ga, 4 O and 2 Zn", "bonds_broken": "3 Ga–O and 2 Zn–O", "bonds_made": "4 Ga–O and 3 Zn–O"}, "over_the_lowest_eV": {"r²SCAN": 0.0, "HSE06": 0.01, "DD-PBE0": 0.05, "HISS": 0.09, "HSE06, relaxed": 0.0}, "share_of_the_defect's_time_in_r²SCAN": {"100 °C": "95%", "400 °C": "85%"}}, {"site": "O 154 (Ga2Zn)", "film's_change": {"furthest_move": "Ga by 1.09 Å", "move_over_0.5_Å": "5 Ga and 2 O", "bonds_broken": "3 Ga–O and 1 Zn–O", "bonds_made": "4 Ga–O and 2 Zn–O"}, "over_the_lowest_eV": {"r²SCAN": 0.03, "HSE06": 0.0, "DD-PBE0": 0.0, "HISS": 0.0, "HSE06, relaxed": 0.0}, "share_of_the_defect's_time_in_r²SCAN": {"100 °C": "4%", "400 °C": "8%"}}], "lowest_way_across_in_r²SCAN": {"steps": 14, "sites": "O 135 (Ga3), O 154 (Ga2Zn), O 98 (Ga3), O 101 (Ga3), O 137 (Ga3), O 99 (Ga2Zn), O 137 (Ga3), O 109 (Ga3), O 164 (Ga3), O 135 (Ga3)"}, "limiting_steps": [{"step": "O moves into the vacancy", "top": "a saddle", "sites": ["Ga3", "Ga3"], "O_moves_Å": 2.05, "film's_change": {"furthest_move": "O by 2.05 Å", "move_over_0.5_Å": "5 O, 1 Ga and 2 Zn", "bonds_broken": "5 Ga–O and 2 Zn–O", "bonds_made": "4 Ga–O and 1 Zn–O"}, "moving_O's_metals": "Ga at 1.78 Å (4 O), Ga at 1.87 Å (5 O)", "atoms_within_3.5_Å_of_the_moving_O_xyz": "O 0.00 0.00 0.00; Ga 0.71 1.47 0.71; Ga 0.22 -1.56 -1.00; Ga 1.85 0.59 -1.78; O 1.50 -2.18 0.29; O 0.63 -0.68 -2.57; O -1.33 -2.37 -0.42; O -0.80 2.55 0.92; O 1.86 2.09 -0.65; Ga -2.17 -1.65 1.06; O 1.72 1.10 2.28; O -0.57 2.31 -2.11; O -0.75 -2.26 2.23; O -3.14 -0.02 1.07; Ga -2.55 1.83 1.09", "imaginary_wavenumber_cm⁻¹": 144, "over_the_lowest_site_eV": {"r²SCAN": 1.84, "HSE06": 1.92, "DD-PBE0": 1.98, "HISS": 2.06, "HSE06, relaxed": 1.92}, "prefactor_from_r²SCAN's_lowest_site_THz": {"100 °C": 76.0, "200 °C": 81.0, "300 °C": 84.0, "400 °C": 86.0}, "share_of_the_network's_resistance_in_r²SCAN": {"100 °C": "73%", "400 °C": "29%"}, "sets_the_barrier_in": ["r²SCAN", "HSE06", "HSE06, relaxed"]}, {"step": "the film rearranges about the defect", "top": "a saddle", "sites": ["Ga3"], "O_moves_Å": 0.92, "film's_change": {"furthest_move": "Ga by 1.40 Å", "move_over_0.5_Å": "1 Ga and 4 O", "bonds_broken": "3 Ga–O", "bonds_made": "3 Ga–O"}, "moving_O's_metals": "Ga at 1.79 Å (4 O), Ga at 1.91 Å (5 O)", "atoms_within_3.5_Å_of_the_moving_O_xyz": "O 0.00 0.00 0.00; Ga -0.32 -1.26 1.23; Ga -1.47 -0.16 -1.21; Ga 1.20 -2.03 -1.28; O 1.83 1.94 -0.68; O 0.55 -2.68 0.33; O -1.20 1.75 -1.83; Ga 2.01 1.64 1.07; O -1.95 -1.98 -0.40; O 0.21 -1.23 -2.62; Ga 0.16 2.85 -1.07; O -3.02 0.58 -0.32; O 2.78 -1.14 -0.92; O 0.80 -1.14 2.82; O -1.18 2.87 0.56; Ga 2.84 0.57 -1.57; O -1.79 -1.61 2.27; Ga -2.51 2.34 -0.60", "imaginary_wavenumber_cm⁻¹": 113, "over_the_lowest_site_eV": {"r²SCAN": 1.99, "HSE06": 2.11, "DD-PBE0": 2.2, "HISS": 2.36, "HSE06, relaxed": 2.12}, "prefactor_from_r²SCAN's_lowest_site_THz": {"100 °C": 1100.0, "200 °C": 1100.0, "300 °C": 1100.0, "400 °C": 1000.0}, "share_of_the_network's_resistance_in_r²SCAN": {"100 °C": "13%", "400 °C": "32%"}}, {"step": "O moves into the vacancy", "top": "a saddle", "sites": ["Ga2Zn", "Ga3"], "O_moves_Å": 1.31, "film's_change": {"furthest_move": "O by 1.51 Å", "move_over_0.5_Å": "6 O and 3 Ga", "bonds_broken": "6 Ga–O", "bonds_made": "3 Ga–O and 2 Zn–O"}, "moving_O's_metals": "Ga at 1.83 Å (4 O), Ga at 1.83 Å (4 O)", "atoms_within_3.5_Å_of_the_moving_O_xyz": "O 0.00 0.00 0.00; Ga -0.99 -0.70 -1.37; Ga 1.80 -0.36 0.03; Ga -0.67 2.26 0.83; O -2.57 -1.09 -0.52; O -2.24 1.26 1.25; Ga -0.75 -2.38 1.51; O 2.65 0.87 -0.99; O 2.40 -0.18 1.72; O 2.27 -1.90 -0.92; O 0.41 1.99 2.38; O -0.27 -2.25 -2.17; O -0.99 -0.02 -3.09; O -1.97 -1.29 2.23; O 0.67 3.16 -0.42; Ga 1.87 2.36 -1.57; O -0.23 -3.47 0.22", "imaginary_wavenumber_cm⁻¹": 115, "over_the_lowest_site_eV": {"r²SCAN": 1.98, "HSE06": 2.05, "DD-PBE0": 2.08, "HISS": 2.09, "HSE06, relaxed": 2.05}, "prefactor_from_r²SCAN's_lowest_site_THz": {"100 °C": 24.0, "200 °C": 32.0, "300 °C": 37.0, "400 °C": 41.0}, "share_of_the_network's_resistance_in_r²SCAN": {"100 °C": "0%", "400 °C": "2%"}}, {"step": "O moves into the vacancy", "top": "a saddle", "sites": ["Ga3Zn", "Ga2Zn2"], "O_moves_Å": 1.88, "film's_change": {"furthest_move": "O by 1.88 Å", "move_over_0.5_Å": "7 O, 5 Ga and 1 Zn", "bonds_broken": "2 Ga–O and 3 Zn–O", "bonds_made": "4 Ga–O and 2 Zn–O"}, "moving_O's_metals": "Ga at 1.82 Å (5 O), Ga at 1.85 Å (4 O), Zn at 2.29 Å (5 O), Zn at 2.49 Å (5 O)", "atoms_within_3.5_Å_of_the_moving_O_xyz": "O 0.00 0.00 0.00; Ga 1.47 0.95 0.49; Ga -1.01 -1.26 0.91; Zn -0.63 0.57 -2.13; Ga 1.30 -1.47 -1.39; Zn -1.40 1.92 0.74; O 0.56 -2.26 1.36; O -0.22 -1.29 -2.40; O -1.29 2.12 -1.22; O 2.69 -0.64 -0.20; O -2.78 0.50 0.56; O 0.44 2.49 1.52; O -2.00 -2.21 -0.32; O 2.02 2.41 -0.42; O 2.41 0.80 2.10; O -1.98 -1.21 2.55", "imaginary_wavenumber_cm⁻¹": 116, "over_the_lowest_site_eV": {"r²SCAN": 2.01, "HSE06": 1.98, "DD-PBE0": 1.98, "HISS": 1.89, "HSE06, relaxed": 1.98}, "prefactor_from_r²SCAN's_lowest_site_THz": {"100 °C": 11.0, "200 °C": 17.0, "300 °C": 21.0, "400 °C": 25.0}, "share_of_the_network's_resistance_in_r²SCAN": {"100 °C": "0%", "400 °C": "1%"}, "sets_the_barrier_in": ["DD-PBE0", "HISS"]}], "long-range_barrier_eV": {"r²SCAN": 1.84, "HSE06": 1.92, "DD-PBE0": 1.98, "HISS": 1.89, "HSE06, relaxed": 1.92}, "its_range_across_methods": {"eV": 0.14, "percent_of_their_mean": 7}, "that_barrier_plus_the_lowest_site's_formation_energy_eV": {"r²SCAN": 4.99, "HSE06": 5.42, "DD-PBE0": 6.65, "HISS": 6.55, "HSE06, relaxed": 5.46}, "plainly_relaxed_vacancies_over_the_lowest_site_in_r²SCAN_eV": {"least": 0.28, "median": 1.76}, "level_(+2/0)_between_the_lowest_forms,_from_the_conduction_edge_eV": {"r²SCAN": -0.1, "HSE06": -0.37, "DD-PBE0": -0.91, "HISS": -0.79, "HSE06, relaxed": -0.39}, "diffusivity": {"100 °C": {"log10_of_D_in_cm²/s": {"r²SCAN": -25.2, "HSE06": -26.2, "DD-PBE0": -26.6, "HISS": -25.9, "HSE06, relaxed": -26.4}, "range_in_decades": 1.4, "log10_of_D_at_the_edge": {"r²SCAN": -27.9, "HSE06": -35.4, "DD-PBE0": -50.6, "HISS": -47.1, "HSE06, relaxed": -36.0}}, "200 °C": {"log10_of_D_in_cm²/s": {"r²SCAN": -19.8, "HSE06": -20.6, "DD-PBE0": -20.9, "HISS": -20.5, "HSE06, relaxed": -20.8}, "range_in_decades": 1.2, "log10_of_D_at_the_edge": {"r²SCAN": -21.9, "HSE06": -27.7, "DD-PBE0": -39.8, "HISS": -37.0, "HSE06, relaxed": -28.3}}, "300 °C": {"log10_of_D_in_cm²/s": {"r²SCAN": -16.3, "HSE06": -17.0, "DD-PBE0": -17.3, "HISS": -16.9, "HSE06, relaxed": -17.2}, "range_in_decades": 1.0}, "400 °C": {"log10_of_D_in_cm²/s": {"r²SCAN": -13.9, "HSE06": -14.5, "DD-PBE0": -14.7, "HISS": -14.5, "HSE06, relaxed": -14.6}, "range_in_decades": 0.8, "log10_of_D_at_the_edge": {"r²SCAN": -15.4, "HSE06": -19.2, "DD-PBE0": -27.7, "HISS": -25.9, "HSE06, relaxed": -19.6}}}, "Arrhenius_fit_of_D": {"activation_energy_eV": {"r²SCAN": 1.87, "HSE06": 1.94, "DD-PBE0": 1.97, "HISS": 1.9, "HSE06, relaxed": 1.95}, "log10_of_D0_in_cm²/s": {"r²SCAN": 0.2, "HSE06": 0.0, "DD-PBE0": 0.1, "HISS": -0.2, "HSE06, relaxed": 0.0}}, "notes": ["The defect was undone at 42 minima of charge +2, and gains of up to 0.16 eV were added back at 7 of all 555."], "run_times": ["rough r²SCAN relaxations of a search, in our DFT code, 139 runs (174 atoms): 37 to 1,465 s each on 4 vCPUs (AMD EPYC, Intel Xeon).", "rough r²SCAN searches for saddles, from guesses or nudged elastic bands, with their descents, in our DFT code, 540 runs (173 atoms): 109 to 5,843 s each on 4 vCPUs (AMD EPYC, Intel Xeon).", "rough r²SCAN searches for saddles, from guesses or nudged elastic bands, with their descents, in our DFT code, 90 runs (173 atoms): 98 to 1,688 s each on 8 vCPUs (AMD EPYC, Intel Xeon).", "rough r²SCAN relaxations of a search, in our DFT code, 20 runs (174 atoms): 53 to 666 s each on 8 vCPUs (AMD EPYC, Intel Xeon).", "r²SCAN relaxation and single point, in our DFT code, 4 runs (173 atoms): 245 to 890 s each on 8 vCPUs (AMD EPYC, Intel Xeon).", "single points in HSE06, DD-PBE0, HISS, with the search for lower states, in our DFT code, 12 runs (173 atoms): 41 to 60 s each on one H100.", "HSE06 relaxation and single point, in our DFT code, 4 runs (173 atoms): 20 to 26 s each on one H100.", "the whole cell's rough r²SCAN force constants, by finite differences, in our DFT code, 8 runs (173 atoms): 125 to 161 s each on one H100.", "r²SCAN saddle search and single point, in our DFT code, 8 runs (173 atoms): 223 to 518 s each on 8 vCPUs (AMD EPYC, Intel Xeon).", "HSE06 saddle search and single point, in our DFT code, 8 runs (173 atoms): 30 to 38 s each on one H100.", "the whole cell's rough r²SCAN force constants, by finite differences, in our DFT code, 4 runs (173 atoms): 2,111 to 4,916 s each on 16 vCPUs (AMD EPYC, Intel Xeon).", "the molecule O₂ in each method, in our DFT code (2 atoms): 44 s on one H200."]}